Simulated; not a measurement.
{"formula": "RaCaGdBiO6", "space_group": "C2/c", "property": "orbital make-up of the electronic states", "method": {"name": "r²SCAN, with Löwdin's projections of the states", "program": "our DFT code", "known_error": "In our tests on 61 crystals, our DFT code and VASP agreed within 0.05 eV on a centre and 1 point on a share nine times in ten, but another choice of orbitals often changes a share by 10 to 60% of itself, and typically moves a centre by 0.1 eV, or by 0.3 for an early metal's d and 0.7 for a metal's p."}, "notes": ["Our DFT code projects the states on free atoms' orbitals, made orthogonal by Löwdin's method, and our own script averages over energy, so counts and shares are approximate.", "A shell's centre is the mean energy of the middle 80% of its filled states, over all its element's atoms, and its marks are the means around their 10% and 90% points. Its count includes its share of the bonds, so a formally empty shell has one too.", "What a shell has below the lowest energy that is counted, as in the 2s bands of N, O and F, is left out, so its count can be short.", "r²SCAN puts Gd's filled 4f states about 3 eV too high, and its empty ones too low.", "Energies are from the valence-band top, and states are counted down to −12 eV, or −17 for Bi 6s. A shell may have gaps between its marks, so its centre is a mean and needn't be a level. Weight in a distant band can pull a mark far out, and the centre too.", "The shares of the highest filled and the lowest empty state are means over any states that are degenerate with them. Those within 0.3 eV can differ, since a flatter band nearby can outweigh that state.", "The rest of the states lies in shells that aren't named, such as most elements' outer s, or in no orbital, as between the atoms. Most metals' empty p shells aren't projected on, so their neighbours' counts and shares take in part of that weight.", "The empty d shells of Ra and Ca are projected on for the shares, and not for the counts.", "The d shells of Ra, Ca and Gd are wide enough to take in part of the neighbours' states, so their weight in the filled states can be too high.", "These states are calculated without spin–orbit coupling, which would split Bi 6p and Gd 4f.", "The remaining notes are on the crystal's structure and ground state.", "Nearly all the compounds of Ra from which the hull is built are copies of like elements' compounds, so a missing competing phase is likelier than usual.", "The gap in r²SCAN is typically 20 to 30% too narrow, by our tests.", "r²SCAN can choose the wrong magnetic order, or give one to a crystal that really has none."], "caution": "The crystal's structure or ground state is in some doubt; see the notes after the results.", "structure": {"cell": {"a": 8.531, "b": 8.494, "c": 8.603, "beta": 90.05}, "sites": [["Ra", "4e", 0, 0.5125, 0.25], ["Ca", "4e", 0, 0.0167, 0.25], ["Gd", "4c", 0.25, 0.25, 0], ["Bi", "4d", 0.25, 0.25, 0.5], ["O", "8f", 0.0116, 0.1972, 0.5575], ["O", "8f", 0.1915, 0.2242, 0.2602], ["O", "8f", 0.2077, 0.4912, 0.4979]], "relaxed_in": "r²SCAN", "starting_structure": "a guess, made by putting other elements into another crystal's structure, with its cell estimated from like compounds, by learned potentials and a fit to DFT's volumes"}, "values": {"filled_shells": {"Gd 5d": {"electrons_per_atom": 1.3, "centre_eV": -2.16, "lower_mark_eV": -5.4, "upper_mark_eV": -0.9}, "Gd 4f": {"electrons_per_atom": 7.1, "centre_eV": -1.93, "lower_mark_eV": -2.2, "upper_mark_eV": -1.1}, "Bi 6s": {"electrons_per_atom": 1.0, "centre_eV": -8.22, "lower_mark_eV": -9.0, "upper_mark_eV": -8.0}, "Bi 6p": {"electrons_per_atom": 1.1, "centre_eV": -3.55, "lower_mark_eV": -4.0, "upper_mark_eV": -2.7}, "O 2p": {"electrons_per_atom": 5.1, "centre_eV": -1.42, "lower_mark_eV": -3.8, "upper_mark_eV": -0.3}}, "shares_within_0.3_eV_of_the_valence_band_top_percent": {"O 2p": 89, "Gd 4f": 6, "Ra 6d": 1, "Ca 3d": 1, "the rest": 3}, "shares_within_0.3_eV_of_the_conduction_band_bottom_percent": {"O 2p": 44, "Bi 6s": 31, "Gd 5d": 14, "Ca 3d": 1, "Ra 6d": 1, "Gd 4f": 1, "the rest": 9}, "shares_of_the_highest_filled_state_percent": {"O 2p": 85, "Gd 4f": 10, "Ca 3d": 1, "Ra 6d": 1, "the rest": 3}, "shares_of_the_lowest_empty_state_percent": {"O 2p": 39, "Bi 6s": 33, "Gd 5d": 19, "Ra 6d": 1, "Ca 3d": 1, "the rest": 7}}, "ground_state": {"method": "r²SCAN", "program": "our DFT code", "energy_above_hull_meV_per_atom": 64, "magnetic_order": "antiferromagnetic", "kind_of_order_is_decided_in_this_method": false}, "notes_on_the_results": {"notes": ["The remaining notes are on the crystal's structure and ground state.", "The crystal's relaxation began in space group P-1 with 20 atoms in the primitive cell, and ended within 0.03 Å of the higher symmetry of space group C2/c.", "Another structure of this formula, one built by analogy with a form of BaCaGdBiO₆, in space group P222, lies 10 meV per atom below the crystal.", "The magnetic order is undecided, since the lowest states are too close to rank with confidence.", "The gap depends on the order: in r²SCAN and on the same k-points, another state, with a net moment of 7.0 μB per formula unit, has a gap that is 0.12 eV narrower."]}, "run_times": {"this_property": ["Our DFT code, r²SCAN single point with density of states, 2 runs (20 atoms, 48 k-points, 567-point k-mesh for the density of states, spin-polarised): 2.1 to 3.0 min each on 16 vCPUs.", "Of these, the runs added for the analysis of the shells (methods run: r²SCAN) used 49 vCPU-minutes.", "Of these, the runs added for the analysis of the band edges (methods run: r²SCAN) used 34 vCPU-minutes.", "A calculation may also rest on runs that weren't added for it."]}}